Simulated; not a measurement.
{"formula": "La3AgAl3Sn2", "space_group": "P-62m", "property": "Bader charges", "method": {"name": "r²SCAN, with Bader's analysis of the density", "program": "our DFT code", "known_error": "In our tests on over 100 crystals, our DFT code's and VASP's mean charges of an element differed by 0.01 e in the median, and by about 0.3 e at most, in perchlorates, where our DFT code's match a calculation with all the electrons."}, "notes": ["A Bader charge is not an oxidation state: in a salt it's usually smaller, and in an alloy it also counts how the atoms share the space.", "Our own script averages the atoms' charges, and gives any maximum of the density on a bond between two like atoms of a non-metal or metalloid to those atoms.", "Electrons between the atoms, as in an electride, count as an atom's unless the density has a maximum there.", "The values leave out spin–orbit coupling."], "structure": {"cell": {"a": 7.614, "c": 4.597}, "sites": [["La", "3f", 0.4011, 0, 0], ["Ag", "1a", 0, 0, 0], ["Al", "3g", 0.7802, 0, 0.5], ["Sn", "2d", "1/3", "2/3", 0.5]], "relaxed_in": "r²SCAN", "starting_structure": "a guess, made by putting other elements into a known structure and scaling its cell"}, "values": {"mean_charges_e": {"La": 1.34, "Ag": -1.36, "Al": 0.1, "Sn": -1.48}, "mean_basin_volumes_Å3": {"La": 24.1, "Ag": 26.4, "Al": 20.9, "Sn": 34.6}}, "ground_state": {"method": "r²SCAN", "program": "our DFT code", "energy_above_hull_meV_per_atom": 75, "magnetic_order": "none"}, "run_times": {"this_property": ["Our DFT code, r²SCAN single point with Bader charges (9 atoms, 539 k-points): 35 s on 4 vCPUs (AMD EPYC)."]}}